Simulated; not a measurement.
{"series": "Pairs of Mn on a site of Ga with a defect on a site of Ga in wurtzite GaN, at the charge +2", "what_changes": "the partner", "about": "These values are gathered from the members' own records, and the series may have further members that aren't given here. A pair of members is compared in the methods that have both. The methods disagree on it if two put it in opposite orders, each by more than any stated margin, and it's otherwise too close to tell if one is within that margin. Signs are counted likewise. A percentage is null where the mean size is within the margin. Agreement between methods doesn't show that they're right.", "quantities": [{"quantity": "the relaxation volume with the Fermi level tied to the conduction band's edge, in Å³", "methods_and_checks": ["Plane-wave PAW DFT, from supercells' stresses, with each method on its own lattice. Against measurements, and as a share of their mean size, HSE06 missed the volumes of 12 dopants in Si, Ge, GaAs and diamond by 20% on average, the pressure shifts of 16 levels in Si, Ge, GaAs and InP by 19%, and the traceless dipoles of 6 defects in Si and diamond by 26%, with every clear sign right. Most of those levels' shifts are largely the band's own. No other host was checked, and so no oxide or nitride."], "members": [{"member": "Ge on a site of Ga", "note": "In the search this pair lay above its separated parts at every Fermi level, so it isn't bound, and would last only while they can't move.", "HSE06": 11.9, "DD-r²SCAN": 11.9, "r²SCAN": 11.6}, {"member": "Si on a site of Ga", "note": "In the search this pair lay above its separated parts at every Fermi level, so it isn't bound, and would last only while they can't move.", "HSE06": 7.7, "DD-r²SCAN": 7.8, "r²SCAN": 7.3}, {"member": "Sn on a site of Ga", "note": "In the search this pair lay above its separated parts at every Fermi level, so it isn't bound, and would last only while they can't move.", "HSE06": 19.4, "DD-r²SCAN": 19.4, "r²SCAN": 19.2}], "agreement": {"margin": 0.7, "all methods": {"on_each_member's_sign": {"agree": 3, "disagree": 0}, "on_each_pair's_order": {"agree": 3, "disagree": 0}}, "DD-r²SCAN against HSE06": {"on_each_member's_sign": {"agree": 3, "disagree": 0}, "on_each_pair's_order": {"agree": 3, "disagree": 0}, "mean_difference": 0.0333, "mean_absolute_difference_as_percent_of_the_mean_size": 0.3, "mean_absolute_difference_in_changes_between_members_as_percent_of_their_mean_size": 0.9}, "r²SCAN against HSE06": {"on_each_member's_sign": {"agree": 3, "disagree": 0}, "on_each_pair's_order": {"agree": 3, "disagree": 0}, "mean_difference": -0.3, "mean_absolute_difference_as_percent_of_the_mean_size": 2.3, "mean_absolute_difference_in_changes_between_members_as_percent_of_their_mean_size": 1.7}}}]}